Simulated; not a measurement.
{"series": "Single impacts of Cl on bare Cu(111), along the normal, aimed at point 1 of an evenly scattered sequence", "what_changes": "the impact's energy", "about": "These values are gathered from the members' own records, and the series may have further members that aren't given here. A pair of members is compared in the methods that have both. The methods disagree on it if two put it in opposite orders, each by more than any stated margin, and it's otherwise too close to tell if one is within that margin. Signs are counted likewise. A percentage is null where the mean size is within the margin. Agreement between methods doesn't show that they're right.", "quantities": [{"quantity": "the projectile's greatest depth beneath the host's highest atom, in Å", "methods_and_checks": ["Each value is from one trajectory of a neutral atom into a slab at rest, by Born–Oppenheimer dynamics in VASP in the functional that is named. It hasn't been checked against measurements."], "members": [{"member": "5 eV", "note": "Its own record lists a doubt.", "r²SCAN": -1.27}, {"member": "25 eV", "note": "Its own record lists a doubt.", "r²SCAN": -0.82}]}, {"quantity": "the greatest kinetic energy of any of the slab's atoms, in eV", "methods_and_checks": ["Each value is from one trajectory of a neutral atom into a slab at rest, by Born–Oppenheimer dynamics in VASP in the functional that is named. It hasn't been checked against measurements."], "members": [{"member": "5 eV", "note": "Its own record lists a doubt.", "r²SCAN": 4.53}, {"member": "25 eV", "note": "Its own record lists a doubt.", "r²SCAN": 14.74}]}, {"quantity": "the potential energy at the step with the greatest force on the projectile, in eV", "methods_and_checks": ["Single points in VASP on structures from one r²SCAN trajectory for each member, counted from the slab at rest and the projectile far away. All the methods share those structures, and what an impact leaves is partly chance, so their agreement doesn't make a jump between members a trend. No such energy has been checked against a measurement."], "members": [{"member": "5 eV", "note": "Its own record lists a doubt.", "r²SCAN": 1.47, "r²SCAN+rVV10": 1.28, "PBEsol": 1.04, "RPBE": 2.41}, {"member": "25 eV", "note": "Its own record lists a doubt.", "r²SCAN": 10.86, "r²SCAN+rVV10": 10.65, "PBEsol": 10.21, "RPBE": 11.95}], "agreement": {"margin": 0.2, "all methods": {"on_each_member's_sign": {"agree": 2, "disagree": 0}, "on_each_pair's_order": {"agree": 1, "disagree": 0}}, "r²SCAN+rVV10 against r²SCAN": {"on_each_member's_sign": {"agree": 2, "disagree": 0}, "on_each_pair's_order": {"agree": 1, "disagree": 0}, "mean_difference": -0.2, "mean_absolute_difference_as_percent_of_the_mean_size": 3.2, "mean_absolute_difference_in_changes_between_members_as_percent_of_their_mean_size": 0.2}, "PBEsol against r²SCAN": {"on_each_member's_sign": {"agree": 2, "disagree": 0}, "on_each_pair's_order": {"agree": 1, "disagree": 0}, "mean_difference": -0.54, "mean_absolute_difference_as_percent_of_the_mean_size": 8.8, "mean_absolute_difference_in_changes_between_members_as_percent_of_their_mean_size": 2.3}, "RPBE against r²SCAN": {"on_each_member's_sign": {"agree": 2, "disagree": 0}, "on_each_pair's_order": {"agree": 1, "disagree": 0}, "mean_difference": 1.02, "mean_absolute_difference_as_percent_of_the_mean_size": 16.5, "mean_absolute_difference_in_changes_between_members_as_percent_of_their_mean_size": 1.6}}}]}